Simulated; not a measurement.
{"material": "Pm-3m LaAlO₃(110) on Fm-3m Xe(110)", "family": "junctions of semiconductors and insulators", "design": {"substrate": "Xe", "film": "LaAlO3 Pm-3m", "fit": 1}, "method": "One abrupt interface between two stoichiometric slabs in vacuum, at 0 K, with the film strained to the substrate. Indices are on the axes of each space group's standard setting. Each crystal was relaxed beforehand in r²SCAN+rVV10 in VASP. The learned potential PET-MAD ranked its faces and endings, and with D3 chose the arrangement, and but for magnetic metals and some other magnets set the film's thinning and inner displacements and each slab's far face, which DFT holds as they are. r²SCAN+rVV10 in our DFT code (PAW, 480 eV, dipole correction) relaxed up to 6 Å on each side of the interface, and the same atoms of each slab alone, for up to three pairs of endings. The values are those of the pair with the highest work of separation less the cost of its two cuts, which is the potential's less what the bare slabs gain in DFT. Band edges are those of the unstrained bulk crystals in HSE06, plus any spin–orbit shift from r²SCAN in VASP, lined up by the atoms' potentials in each slab's middle, and followed to the interface along any field there.", "check_against_measurements": {"summary": "The valence offsets were compared with published measurements on 103 pairs, whatever face was measured, and the conduction offsets on 40, many of them derived from measured gaps. They were 0.91 and 0.93 eV off (root mean square). Half of the valence offsets were within 0.38 eV, but 19 missed by over 1 eV, and the worst by 3.9 eV. Sorted afterwards, those with a face that is said to be made neutral by a partly filled plane, or with a warning of a field, did no better than predicting no change, and those with a gap of over 6 eV were about 1.2 eV off. The work and the dipole are unchecked. About a fifth of the library was added after this comparison: most of its magnets, ordered alloys and semimetals, every crystal of over 24 atoms, and those with Pr, Nd or a noble gas.", "properties": {"valence offset": {"bar": "missed, with a mean error in a change of 0.92 eV, against a bar of 0.35 and 1.76 for predicting no change", "least_change_taken_as_resolved": "0.95 eV"}, "conduction offset": {"bar": "missed, with a mean error in a change of 0.70 eV, against a bar of 0.35 and 1.42 for predicting no change", "least_change_taken_as_resolved": "0.95 eV"}}}, "known_limit": "Our DFT code often warns that a k-mesh, which is shifted off Γ, lacks the crystal's symmetry. For 107 bulk crystals with that warning, the HSE06 gaps were within 0.1 eV of VASP's. Its effect on the slabs is untested.", "warnings": ["Nothing tests how far the two crystals would react in time, or whether this interface could be grown. Other faces, endings or oxygen contents can give very different values."], "caution": "Some of these results are doubtful; see the notes after them.", "substrate": {"formula": "Xe", "space_group": "Fm-3m", "lattice_lengths_A": [6.121, 6.121, 6.121], "face": "(110)", "cells_in_the_ending": 1, "outer_planes_before_relaxing": "Xe, Xe at 2.2 Å", "hse06_gap_eV": 6.97, "r2scan_rvv10_gap_without_spin_orbit_coupling_eV": 6.83, "spin_orbit_coupling_included": true, "bare_ionisation_energy_eV": 7.96, "bare_electron_affinity_eV": 0.99}, "film": {"formula": "LaAlO3", "space_group": "Pm-3m", "lattice_lengths_A": [3.775, 3.775, 3.775], "face": "(110)", "cells_in_the_ending": 1, "outer_planes_before_relaxing": "O, LaAlO at 1.3 Å, O₂ at 2.7 Å (the cut goes through a plane of O₂, and leaves it partly filled, with O)", "on_the_relaxed_bare_face": "each element's outermost atom lies at a depth of 0.0 Å for O, 0.9 Å for La and 1.1 Å for Al", "note": "The lattice lengths are the unstrained crystal's, and the bare levels the strained film's.", "hse06_gap_eV": 4.87, "r2scan_rvv10_gap_without_spin_orbit_coupling_eV": 4.0, "spin_orbit_coupling_included": true, "bare_ionisation_energy_eV": 7.45, "bare_electron_affinity_eV": 2.58}, "fit": "4 cells of LaAlO₃(110) on 3 of Xe(110), with [001] along [1-1-2], in 79.5 Å² and 167 atoms; the film is strained by −0.7% and −0.7% in the plane and +0.5% along its normal", "values": {"valence_offset_eV": 0.91, "conduction_offset_eV": -1.19, "work_of_separation_J_per_m2": 0.16, "shortest_distance_across_A": 3.45, "interface_dipole_eV": 0.4, "alignment": "straddling (type I), with the lower conduction edge in LaAlO₃ and the higher valence edge in LaAlO₃"}, "standard_errors": {}, "definitions": {"valence_offset_eV": "The film's valence edge less the substrate's.", "conduction_offset_eV": "The film's conduction edge less the substrate's.", "work_of_separation_J_per_m2": "The energy to part the interface into two relaxed slabs, with the film still strained.", "shortest_distance_across_A": "The shortest distance between an atom of the substrate and one of the film.", "interface_dipole_eV": "How far joining raises the film's levels against the substrate's, from where a common vacuum level puts them."}, "search": ["the learned potential PET-MAD, with D3's dispersion, relaxed 32 placings, and has a work of separation of 0.14 J/m² for this one", "LaAlO₃ ends, before relaxing and in one cell of its face, in O, LaAlO at 1.3 Å, O₂ at 2.7 Å (the cut goes through a plane of O₂, and leaves it partly filled, with O)"], "other_endings": [], "bonding": "shortest distance across 3.45 Å (O–Xe, the film's atom first); contacts within 1.17 times their covalent radii and 0.7 Å of both atoms' shortest: La–Xe 2.5 per nm² at 3.92–3.99 Å", "structure": {"cell_A": [[4.328, 6.121, 0.0], [-8.656, 6.121, 0.0], [0.0, 0.0, 51.84]], "symbols": "Xe Xe Xe Xe Xe Xe Xe Xe Xe Xe Xe Xe Xe Xe Xe Xe Xe Xe Xe Xe Xe Xe Xe Xe Xe Xe Xe O La Al O O O La Al O O O La Al O O O La Al O O O La Al O O O La Al O O O La Al O O O La Al O O O La Al O O O La Al O O O La Al O O O La Al O O O La Al O O O La Al O O O La Al O O O La Al O O O La Al O O O La Al O O O La Al O O O La Al O O O La Al O O O La Al O O O La Al O O O La Al O O O La Al O O O La Al O O O La Al O O O La Al O O", "substrate_atoms": 27, "positions_from_the_learned_potential_A": [[-4.35, 6.12, 6.64], [-2.19, 9.18, 8.9], [-4.35, 6.12, 11.11], [-2.16, 9.18, 13.33], [-4.33, 6.12, 15.5], [-2.16, 9.18, 17.66], [-4.31, 6.14, 19.89], [-2.15, 9.27, 22.48], [-4.09, 5.98, 24.65], [4.31, 6.12, 6.64], [2.14, 3.06, 8.9], [4.3, 6.12, 11.11], [2.16, 3.06, 13.33], [0.0, 0.0, 15.5], [2.16, 3.06, 17.66], [-8.62, 6.13, 19.92], [-6.31, 9.16, 22.07], [-0.1, 0.83, 24.58], [-0.02, 6.12, 6.64], [-2.19, 3.06, 8.9], [-0.03, 6.12, 11.11], [-2.16, 3.06, 13.33], [0.0, 6.12, 15.5], [-2.16, 3.06, 17.66], [-0.01, 6.11, 19.84], [-2.27, 3.08, 21.95], [0.12, 5.82, 24.12], [0.63, 7.54, 45.2], [0.32, 5.47, 44.22], [-0.59, 8.41, 44.12], [-1.92, 7.05, 44.31], [-1.84, 9.29, 42.96], [0.28, 7.79, 42.67], [-1.82, 6.98, 41.47], [1.45, 6.96, 41.49], [0.38, 5.42, 41.49], [0.4, 7.7, 40.09], [-1.77, 9.24, 40.19], [-3.97, 8.5, 38.81], [-0.72, 8.5, 38.81], [-1.8, 6.97, 38.81], [-1.8, 9.26, 37.47], [0.36, 7.73, 37.47], [-1.8, 6.97, 36.13], [-2.89, 10.03, 36.13], [-3.97, 8.5, 36.13], [0.36, 7.73, 34.79], [-1.8, 9.26, 34.79], [-3.97, 8.5, 33.45], [-0.72, 8.5, 33.45], [-1.8, 6.97, 33.45], [-1.76, 9.25, 32.06], [0.41, 7.7, 32.17], [-1.82, 6.98, 30.8], [-2.88, 10.02, 30.76], [-3.93, 8.47, 30.78], [0.26, 7.78, 29.59], [-1.85, 9.29, 29.28], [-4.01, 8.53, 28.02], [-0.6, 8.41, 28.15], [-1.92, 7.06, 27.94], [0.62, 7.56, 27.06], [-3.7, 10.6, 45.2], [-4.01, 8.53, 44.22], [3.74, 5.35, 44.12], [2.41, 3.99, 44.31], [2.49, 6.23, 42.96], [-4.04, 10.85, 42.67], [2.51, 3.92, 41.47], [-2.88, 10.02, 41.49], [-3.95, 8.48, 41.49], [-3.92, 10.76, 40.09], [2.56, 6.18, 40.19], [0.36, 5.44, 38.81], [3.61, 5.44, 38.81], [2.53, 3.91, 38.81], [2.52, 6.2, 37.47], [-3.97, 10.79, 37.47], [2.53, 3.91, 36.13], [1.44, 6.97, 36.13], [0.36, 5.44, 36.13], [-3.97, 10.79, 34.79], [2.53, 6.2, 34.79], [0.36, 5.44, 33.45], [3.61, 5.44, 33.45], [2.53, 3.91, 33.45], [2.57, 6.18, 32.06], [-3.92, 10.76, 32.17], [2.51, 3.92, 30.8], [1.45, 6.96, 30.76], [0.39, 5.42, 30.77], [-4.06, 10.83, 29.59], [2.48, 6.23, 29.29], [0.32, 5.47, 28.03], [3.73, 5.34, 28.15], [2.4, 4.0, 27.95], [-3.71, 10.61, 27.06], [-1.54, 4.48, 45.2], [-1.85, 2.41, 44.22], [-2.76, 5.35, 44.12], [-4.09, 3.99, 44.31], [-4.0, 6.23, 42.96], [-1.88, 4.73, 42.67], [-3.98, 3.92, 41.47], [-0.72, 3.9, 41.49], [-1.79, 2.36, 41.49], [-1.76, 4.64, 40.09], [-3.93, 6.18, 40.19], [-6.13, 5.44, 38.81], [-2.89, 5.44, 38.81], [-3.97, 3.91, 38.81], [-3.97, 6.2, 37.47], [-1.8, 4.67, 37.47], [-3.97, 3.91, 36.13], [-5.05, 6.97, 36.13], [-6.13, 5.44, 36.13], [-1.8, 4.67, 34.79], [-3.97, 6.2, 34.79], [-6.13, 5.44, 33.45], [-2.89, 5.44, 33.45], [-3.97, 3.91, 33.45], [-3.94, 6.17, 32.06], [-1.76, 4.64, 32.17], [-3.98, 3.92, 30.79], [-5.04, 6.97, 30.76], [-6.12, 5.43, 30.74], [-1.88, 4.75, 29.59], [-4.01, 6.24, 29.28], [-6.18, 5.48, 28.03], [-2.76, 5.35, 28.14], [-4.08, 3.98, 27.98], [-1.55, 4.49, 27.05], [-5.87, 7.54, 45.2], [-6.17, 5.47, 44.22], [1.57, 2.29, 44.12], [0.24, 0.93, 44.31], [0.33, 3.17, 42.96], [-6.21, 7.79, 42.67], [0.35, 0.86, 41.47], [-5.04, 6.96, 41.49], [-6.11, 5.42, 41.49], [-6.09, 7.7, 40.09], [0.4, 3.12, 40.19], [-1.8, 2.38, 38.81], [1.44, 2.38, 38.81], [0.36, 0.85, 38.81], [0.36, 3.14, 37.47], [-6.13, 7.73, 37.47], [0.36, 0.85, 36.13], [-0.72, 3.91, 36.13], [-1.8, 2.38, 36.13], [-6.13, 7.73, 34.79], [0.36, 3.14, 34.79], [-1.8, 2.38, 33.45], [1.44, 2.38, 33.45], [0.36, 0.85, 33.45], [0.39, 3.11, 32.06], [-6.09, 7.7, 32.17], [0.35, 0.86, 30.79], [-0.72, 3.91, 30.76], [-1.8, 2.37, 30.75], [-6.2, 7.82, 29.6], [0.32, 3.18, 29.28], [-1.84, 2.41, 28.01], [1.57, 2.3, 28.15], [0.27, 0.91, 28.02], [-5.9, 7.57, 27.06]], "relaxed_positions_A": [[-4.35, 6.12, 6.64], [-2.19, 9.18, 8.9], [-4.35, 6.12, 11.11], [-2.16, 9.18, 13.33], [-4.33, 6.12, 15.5], [-2.16, 9.18, 17.66], [-4.31, 6.14, 19.9], [-2.15, 9.26, 22.47], [-4.06, 5.93, 24.65], [4.31, 6.12, 6.64], [2.14, 3.06, 8.9], [4.3, 6.12, 11.11], [2.16, 3.06, 13.33], [0.0, 0.0, 15.5], [2.16, 3.06, 17.66], [-8.62, 6.13, 19.94], [-6.32, 9.15, 22.06], [-0.14, 0.81, 24.55], [-0.02, 6.12, 6.64], [-2.19, 3.06, 8.9], [-0.03, 6.12, 11.11], [-2.16, 3.06, 13.33], [0.0, 6.12, 15.5], [-2.16, 3.06, 17.66], [-0.01, 6.11, 19.84], [-2.27, 3.09, 21.94], [0.12, 5.81, 24.1], [0.63, 7.55, 45.21], [0.32, 5.47, 44.23], [-0.59, 8.41, 44.13], [-1.92, 7.06, 44.32], [-1.84, 9.29, 42.97], [0.28, 7.79, 42.68], [-1.82, 6.99, 41.48], [1.45, 6.97, 41.5], [0.38, 5.43, 41.5], [0.4, 7.7, 40.1], [-1.77, 9.24, 40.2], [-3.97, 8.5, 38.82], [-0.72, 8.5, 38.82], [-1.8, 6.97, 38.82], [-1.8, 9.27, 37.48], [0.36, 7.74, 37.48], [-1.8, 6.97, 36.14], [-2.89, 10.03, 36.14], [-3.97, 8.5, 36.14], [0.36, 7.74, 34.8], [-1.8, 9.27, 34.8], [-3.97, 8.5, 33.46], [-0.72, 8.5, 33.46], [-1.8, 6.97, 33.46], [-1.76, 9.25, 32.06], [0.41, 7.7, 32.17], [-1.82, 6.98, 30.79], [-2.88, 10.03, 30.76], [-3.94, 8.48, 30.77], [0.26, 7.79, 29.59], [-1.85, 9.29, 29.27], [-4.0, 8.52, 28.0], [-0.6, 8.41, 28.14], [-1.92, 7.06, 27.94], [0.62, 7.57, 27.06], [-3.7, 10.61, 45.21], [-4.01, 8.53, 44.23], [3.74, 5.35, 44.13], [2.41, 4.0, 44.32], [2.49, 6.23, 42.97], [-4.05, 10.85, 42.68], [2.51, 3.93, 41.48], [-2.88, 10.03, 41.5], [-3.95, 8.49, 41.5], [-3.92, 10.76, 40.1], [2.56, 6.18, 40.2], [0.36, 5.44, 38.82], [3.61, 5.44, 38.82], [2.53, 3.91, 38.82], [2.52, 6.21, 37.48], [-3.97, 10.8, 37.48], [2.53, 3.91, 36.14], [1.44, 6.97, 36.14], [0.36, 5.44, 36.14], [-3.97, 10.8, 34.8], [2.53, 6.21, 34.8], [0.36, 5.44, 33.46], [3.61, 5.44, 33.46], [2.53, 3.91, 33.46], [2.57, 6.18, 32.06], [-3.92, 10.76, 32.17], [2.51, 3.92, 30.79], [1.44, 6.97, 30.76], [0.38, 5.42, 30.77], [-4.07, 10.84, 29.59], [2.48, 6.23, 29.28], [0.33, 5.47, 28.0], [3.73, 5.34, 28.14], [2.4, 4.01, 27.95], [-3.71, 10.62, 27.06], [-1.54, 4.49, 45.21], [-1.85, 2.41, 44.23], [-2.76, 5.35, 44.13], [-4.09, 4.0, 44.32], [-4.0, 6.23, 42.97], [-1.88, 4.73, 42.68], [-3.98, 3.93, 41.48], [-0.72, 3.91, 41.5], [-1.79, 2.37, 41.5], [-1.76, 4.64, 40.1], [-3.93, 6.18, 40.2], [-6.13, 5.44, 38.82], [-2.89, 5.44, 38.82], [-3.97, 3.91, 38.82], [-3.97, 6.21, 37.48], [-1.8, 4.68, 37.48], [-3.97, 3.91, 36.14], [-5.05, 6.97, 36.14], [-6.13, 5.44, 36.14], [-1.8, 4.68, 34.8], [-3.97, 6.21, 34.8], [-6.13, 5.44, 33.46], [-2.89, 5.44, 33.46], [-3.97, 3.91, 33.46], [-3.93, 6.17, 32.05], [-1.75, 4.64, 32.17], [-3.98, 3.92, 30.78], [-5.04, 6.97, 30.76], [-6.12, 5.43, 30.74], [-1.89, 4.75, 29.59], [-4.01, 6.24, 29.27], [-6.16, 5.47, 28.0], [-2.76, 5.35, 28.13], [-4.08, 3.99, 27.98], [-1.55, 4.49, 27.05], [-5.87, 7.55, 45.21], [-6.17, 5.47, 44.23], [1.57, 2.29, 44.13], [0.24, 0.94, 44.32], [0.33, 3.17, 42.97], [-6.21, 7.79, 42.68], [0.35, 0.87, 41.48], [-5.04, 6.97, 41.5], [-6.11, 5.43, 41.5], [-6.09, 7.7, 40.1], [0.4, 3.12, 40.2], [-1.8, 2.38, 38.82], [1.44, 2.38, 38.82], [0.36, 0.85, 38.82], [0.36, 3.15, 37.48], [-6.13, 7.74, 37.48], [0.36, 0.85, 36.14], [-0.72, 3.91, 36.14], [-1.8, 2.38, 36.14], [-6.13, 7.74, 34.8], [0.36, 3.15, 34.8], [-1.8, 2.38, 33.46], [1.44, 2.38, 33.46], [0.36, 0.85, 33.46], [0.4, 3.11, 32.06], [-6.08, 7.7, 32.18], [0.34, 0.86, 30.78], [-0.72, 3.91, 30.76], [-1.79, 2.37, 30.75], [-6.21, 7.82, 29.6], [0.32, 3.19, 29.27], [-1.84, 2.4, 28.0], [1.57, 2.3, 28.15], [0.26, 0.92, 28.02], [-5.9, 7.57, 27.06]], "largest_force_eV_per_A": 0.036}, "notes_on_the_results": {"warnings": ["LaAlO₃'s bare levels, and so the dipole, are those of its partly filled plane, and may be far from a real surface's. So may the line-up, where the crystals hardly bond."]}, "run_times": ["structure search with the learned potential PET-MAD and D3 (167 atoms): 601 s on 16 vCPUs (AMD EPYC).", "r²SCAN+rVV10 potentials and edges of a bulk crystal in our DFT code, 2 runs (1 to 5 atoms): 4 s each on 16 vCPUs (AMD EPYC).", "HSE06 band edges of a bulk crystal in our DFT code, 2 runs (1 to 5 atoms): 5 to 6 s each on 16 vCPUs (AMD EPYC).", "r²SCAN+rVV10 relaxation of a slab in our DFT code, 3 runs (27 to 167 atoms): 25 to 184 s each on 16 vCPUs (AMD EPYC).", "r²SCAN+rVV10 single point of a slab in our DFT code, 3 runs (27 to 167 atoms): 26 to 158 s each on 16 vCPUs (AMD EPYC, Intel Xeon)."]}